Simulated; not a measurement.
{"material": "Fddd TiGe₂(111) on Cmc2₁ K₂Se₃(110)", "family": "metals on semiconductors and insulators", "design": {"substrate": "K2Se3", "film": "TiGe2", "fit": 1}, "method": "One abrupt interface between two stoichiometric slabs in vacuum, at 0 K, with the film strained to the substrate. Indices are on the axes of each space group's standard setting. Each crystal was relaxed beforehand in r²SCAN+rVV10 in VASP. The learned potential PET-MAD ranked its faces and endings, and with D3 chose the arrangement, and but for magnetic metals and some other magnets set the film's thinning and inner displacements and each slab's far face, which DFT holds as they are. r²SCAN+rVV10 in our DFT code (PAW, 480 eV, dipole correction) relaxed up to 6 Å on each side of the interface, and the same atoms of each slab alone, for up to three pairs of endings. The values are those of the pair with the highest work of separation less the cost of its two cuts, which is the potential's less what the bare slabs gain in DFT. Band edges are those of the unstrained bulk crystals in HSE06, plus any spin–orbit shift from r²SCAN in VASP, lined up by the atoms' potentials in each slab's middle, and followed to the interface along any field there.", "check_against_measurements": {"summary": "The barriers were compared with published measurements on 249 pairs, whatever face was measured and with a pair's two barriers related by its measured gap, and were 0.45 eV off for electrons and 0.53 for holes (root mean square), with the largest misses on wide gaps. Their differences between two substrates under one metal beat predicting none, though for electrons only narrowly without the gaps of over 5 eV, but those between two metals on one substrate didn't: they were 0.44 eV off against 0.38, though 70% of those measured at 0.2 eV or more had the right sign. The works were compared with those of 62 pairs, mostly from liquid drops on ceramics or glass and then raised by 28% (the median by which the solid metals' calculated surface energies exceed their liquids' measured surface tensions), and were 0.76 J/m² too high on average, most of all on nitrides, SiC and diamond, and their differences were worse than predicting none (1.04 against 0.54 J/m²). The dipole is unchecked. Where two metals' barriers were calculated to differ by 0.65 eV or more, the measured difference was typically a third of that, so a ranking of metals is the calculation's, and may not hold in real contacts. The 25 electron barriers that were calculated at 0.6 eV or less, with 1.5 eV or more for holes, were 0.5 eV too low on average. About a fifth of the library was added after this comparison: most of its magnets, ordered alloys and semimetals, every crystal of over 24 atoms, and those with Pr, Nd or a noble gas. Eleven electron barriers with those metals, seven of them Cr's, were then 0.77 eV off, or 0.43 without Cr on BN, which was 2.2 eV too low. Three more were stopped unfinished.", "properties": {"electron barrier": {"bar": "missed, with an error in a change of substrate of 0.63 eV, against a bar of 0.40 and 1.31 for predicting no change", "least_change_taken_as_resolved": "0.65 eV"}, "hole barrier": {"bar": "missed, with an error in a change of substrate of 0.80 eV, against a bar of 0.40 and 1.71 for predicting no change", "least_change_taken_as_resolved": "0.8 eV"}}, "failed": {"a barrier's change between two metals on one substrate": "an error of 0.44 eV, against a bar of 0.40 and 0.38 for predicting no change", "work of separation": "an error in a change of 1.04 J/m², against a bar of 0.45 and 0.54 for predicting no change"}}, "known_limit": "Against measurements of liquid metals on crystals with a gap, this method's works of separation did worse than predicting no change. They are those of ideal, clean faces, and can be many times the measured ones, above all on diamond, SiC and nitrides.", "warnings": ["Nothing tests how far the two crystals would react in time, or whether this interface could be grown. Other faces, endings or oxygen contents can give very different values."], "caution": "Some of these results are doubtful; see the notes after them.", "substrate": {"formula": "K2Se3", "space_group": "Cmc2_1", "lattice_lengths_A": [7.626, 10.361, 7.578], "face": "(110)", "cells_in_the_ending": 1, "outer_planes_before_relaxing": "KSe, Se at 1.3 Å, KSe at 2.0 Å", "on_the_relaxed_bare_face": "each element's outermost atom lies at a depth of 0.0 Å for Se and 0.2 Å for K", "hse06_gap_eV": 1.48, "r2scan_rvv10_gap_without_spin_orbit_coupling_eV": 0.92, "spin_orbit_coupling_included": true, "bare_ionisation_energy_eV": 4.68, "bare_electron_affinity_eV": 3.2}, "film": {"formula": "TiGe2", "space_group": "Fddd", "lattice_lengths_A": [5.016, 8.589, 8.74], "face": "(111)", "cells_in_the_ending": 1, "outer_planes_before_relaxing": "Ge, Ge at 1.0 Å, Ti at 1.3 Å, Ti at 2.3 Å", "on_the_relaxed_bare_face": "each element's outermost atom lies at a depth of 0.0 Å for Ge and 1.1 Å for Ti", "note": "The lattice lengths are the unstrained crystal's, and the bare levels the strained film's.", "bare_work_function_eV": 4.47}, "fit": "4 cells of TiGe₂(111) on 2 of K₂Se₃(110), with [11-2] along [1-1-2], in 97.5 Å² and 152 atoms; the film is strained by +4.6% and −3.9% in the plane and +0.3% along its normal", "values": {"electron_barrier_eV": 0.75, "hole_barrier_eV": 0.73, "work_of_separation_J_per_m2": 0.67, "shortest_distance_across_A": 2.35, "interface_dipole_eV": 0.51}, "standard_errors": {}, "definitions": {"electron_barrier_eV": "The substrate's conduction edge less the Fermi level.", "hole_barrier_eV": "The Fermi level less the substrate's valence edge.", "work_of_separation_J_per_m2": "The energy to part the interface into two relaxed slabs, with the film still strained.", "shortest_distance_across_A": "The shortest distance between an atom of the substrate and one of the film.", "interface_dipole_eV": "How far joining raises the film's levels against the substrate's, from where a common vacuum level puts them."}, "search": ["the learned potential PET-MAD, with D3's dispersion, relaxed 32 placings, and has a work of separation of 0.69 J/m² for this one", "K₂Se₃ ends, before relaxing and in one cell of its face, in KSe, Se at 1.3 Å, KSe at 2.0 Å", "TiGe₂ ends, before relaxing and in one cell of its face, in Ge, Ge at 1.0 Å, Ti at 1.3 Å, Ti at 2.3 Å"], "other_endings": [], "bonding": "shortest distance across 2.35 Å (Ge–Se, the film's atom first); contacts within 1.17 times their covalent radii and 0.7 Å of both atoms' shortest: Ge–Se 5.1 per nm² at 2.35–2.59 Å, Ti–Se 2.1 per nm² at 2.62–2.67 Å, Ge–K 3.1 per nm² at 3.14–3.69 Å, Ti–K 1.0 per nm² at 3.71 Å", "structure": {"cell_A": [[6.432, 7.578, 0.0], [-6.432, 7.578, 0.0], [0.0, 0.0, 50.4]], "symbols": "K Se Se K Se Se K Se Se K K Se Se K Se Se K Se Se K K Se Se K Se Se K Se Se K K Se Se K Se Se K Se Se K K Se Se K Se Se K Se Se K K Se Se K Se Se K Se Se K K Se Se K Se Se K Se Se K K Se Se K Se Se K Se Se K Ge Ge Ti Ti Ge Ge Ge Ge Ti Ti Ge Ge Ge Ge Ti Ti Ge Ge Ge Ge Ti Ti Ge Ge Ge Ge Ti Ti Ge Ge Ge Ge Ti Ti Ge Ge Ge Ge Ti Ti Ge Ge Ge Ge Ti Ti Ge Ge Ge Ge Ti Ti Ge Ge Ge Ge Ti Ti Ge Ge Ge Ge Ti Ti Ge Ge Ge Ge Ti Ti Ge Ge", "substrate_atoms": 80, "positions_from_the_learned_potential_A": [[5.59, 7.69, 7.34], [-4.03, 8.3, 7.1], [1.26, 2.32, 8.41], [2.05, 5.76, 9.23], [-1.11, 12.48, 9.19], [0.54, 1.14, 10.35], [-2.64, 9.64, 10.37], [4.73, 6.29, 11.05], [3.18, 4.92, 12.27], [0.0, 3.77, 12.35], [1.39, 7.56, 13.37], [-1.78, 8.71, 13.45], [-3.32, 10.12, 14.64], [4.04, 5.9, 15.32], [0.87, 4.92, 15.41], [-4.0, 8.71, 16.46], [-0.74, 9.69, 16.54], [0.19, 6.33, 17.22], [-1.34, 12.5, 18.41], [1.92, 3.77, 18.49], [3.3, 7.56, 19.51], [0.13, 1.13, 19.59], [-1.41, 10.12, 20.78], [-0.48, 13.48, 21.46], [2.78, 4.92, 21.55], [-2.09, 8.71, 22.6], [1.18, 2.11, 22.68], [2.1, 6.33, 23.36], [0.57, 4.92, 24.55], [-2.6, 11.35, 24.63], [5.08, 7.43, 25.54], [-4.59, 8.76, 25.66], [0.24, 2.56, 26.81], [1.24, 5.78, 27.73], [-2.04, 12.29, 27.99], [-0.47, 8.54, 28.5], [-3.77, 9.15, 28.66], [4.71, 6.18, 29.86], [1.74, 4.62, 31.27], [-1.72, 10.45, 30.62], [-0.84, 7.69, 7.34], [2.4, 8.3, 7.1], [1.26, 9.9, 8.41], [-4.38, 5.76, 9.23], [-1.11, 4.9, 9.19], [0.54, 8.72, 10.35], [3.79, 9.64, 10.37], [-1.7, 6.29, 11.05], [-3.26, 4.92, 12.27], [0.0, 11.35, 12.35], [-5.04, 7.56, 13.37], [4.65, 8.71, 13.45], [3.11, 10.12, 14.64], [-2.39, 5.9, 15.32], [0.87, 12.5, 15.41], [2.43, 8.71, 16.46], [-0.74, 2.11, 16.54], [0.19, 13.91, 17.22], [-1.34, 4.92, 18.41], [1.92, 11.35, 18.49], [-3.13, 7.56, 19.51], [0.13, 8.71, 19.59], [-1.41, 2.54, 20.78], [-0.48, 5.9, 21.46], [-3.65, 4.92, 21.55], [4.35, 8.71, 22.6], [1.18, 9.69, 22.68], [-4.33, 6.33, 23.36], [0.57, 12.5, 24.55], [-2.6, 3.77, 24.63], [-1.37, 7.47, 25.58], [1.96, 8.69, 25.73], [0.33, 10.06, 26.83], [1.14, 13.23, 27.86], [-2.11, 5.15, 28.06], [-0.55, 0.89, 28.44], [2.7, 9.34, 28.89], [-2.63, 6.4, 30.09], [1.34, 11.46, 31.16], [-0.97, 3.37, 30.28], [0.05, 0.28, 43.3], [-0.79, 12.97, 42.67], [-4.63, 6.02, 42.22], [-4.48, 8.97, 41.34], [6.18, 7.5, 40.85], [-3.41, 6.76, 40.05], [0.86, 12.81, 39.7], [-5.56, 8.26, 38.68], [5.1, 6.79, 38.39], [-4.5, 6.0, 37.42], [-0.26, 12.15, 37.04], [6.16, 7.55, 36.15], [-4.06, 7.92, 35.77], [0.84, 12.77, 34.66], [-2.98, 5.74, 34.54], [5.17, 6.8, 33.68], [-5.11, 7.27, 33.2], [-0.26, 13.07, 31.76], [-1.56, 9.75, 43.3], [-2.39, 7.29, 42.67], [0.2, 7.91, 42.22], [0.35, 10.87, 41.34], [-1.86, 9.39, 40.85], [1.41, 8.65, 40.05], [-0.74, 7.13, 39.7], [-0.74, 10.16, 38.68], [-2.94, 8.69, 38.39], [0.33, 7.88, 37.43], [-1.88, 6.48, 37.09], [-1.94, 9.47, 36.12], [0.75, 9.82, 35.79], [-0.74, 7.13, 34.84], [1.86, 7.62, 34.53], [-2.83, 8.53, 33.56], [-0.27, 9.12, 33.27], [-1.27, 6.66, 32.23], [-3.16, 4.07, 43.3], [2.43, 9.18, 42.67], [-1.41, 2.23, 42.22], [-1.26, 5.18, 41.34], [2.96, 11.28, 40.85], [-0.2, 2.97, 40.05], [4.08, 9.02, 39.7], [-2.34, 4.47, 38.68], [1.88, 10.58, 38.39], [-1.28, 2.22, 37.42], [2.93, 8.36, 37.11], [2.89, 11.36, 36.12], [-0.84, 4.15, 35.74], [4.03, 9.1, 34.94], [0.18, 1.9, 34.44], [1.93, 10.51, 33.53], [-1.94, 3.64, 33.27], [3.72, 8.68, 32.5], [1.66, 5.96, 43.3], [0.82, 3.5, 42.67], [3.42, 4.13, 42.22], [3.57, 7.08, 41.34], [1.35, 5.6, 40.85], [-1.81, 12.44, 40.05], [2.47, 3.34, 39.7], [2.48, 6.37, 38.68], [0.27, 4.9, 38.39], [-2.88, 11.67, 37.45], [1.35, 2.69, 37.0], [1.33, 5.65, 36.12], [4.01, 6.02, 35.84], [2.47, 3.29, 34.54], [-1.37, 11.4, 34.53], [0.33, 4.88, 33.48], [2.96, 5.5, 33.27], [1.62, 2.19, 32.22]], "relaxed_positions_A": [[5.59, 7.69, 7.34], [-4.03, 8.3, 7.1], [1.26, 2.32, 8.41], [2.05, 5.76, 9.23], [-1.11, 12.48, 9.19], [0.54, 1.14, 10.35], [-2.64, 9.64, 10.37], [4.73, 6.29, 11.05], [3.18, 4.92, 12.27], [0.0, 3.77, 12.35], [1.39, 7.56, 13.37], [-1.78, 8.71, 13.45], [-3.32, 10.12, 14.64], [4.04, 5.9, 15.32], [0.87, 4.92, 15.41], [-4.0, 8.71, 16.46], [-0.74, 9.69, 16.54], [0.19, 6.33, 17.22], [-1.34, 12.5, 18.41], [1.92, 3.77, 18.49], [3.3, 7.56, 19.51], [0.13, 1.13, 19.59], [-1.41, 10.12, 20.78], [-0.48, 13.48, 21.46], [2.78, 4.92, 21.55], [-2.09, 8.71, 22.6], [1.18, 2.11, 22.68], [2.1, 6.33, 23.36], [0.57, 4.92, 24.55], [-2.6, 11.35, 24.63], [5.09, 7.45, 25.52], [-4.56, 8.76, 25.66], [0.27, 2.57, 26.78], [1.25, 5.8, 27.72], [-2.02, 12.3, 27.95], [-0.48, 8.53, 28.48], [-3.76, 9.15, 28.66], [4.69, 6.18, 29.83], [1.78, 4.61, 31.26], [-1.72, 10.46, 30.62], [-0.84, 7.69, 7.34], [2.4, 8.3, 7.1], [1.26, 9.9, 8.41], [-4.38, 5.76, 9.23], [-1.11, 4.9, 9.19], [0.54, 8.72, 10.35], [3.79, 9.64, 10.37], [-1.7, 6.29, 11.05], [-3.26, 4.92, 12.27], [0.0, 11.35, 12.35], [-5.04, 7.56, 13.37], [4.65, 8.71, 13.45], [3.11, 10.12, 14.64], [-2.39, 5.9, 15.32], [0.87, 12.5, 15.41], [2.43, 8.71, 16.46], [-0.74, 2.11, 16.54], [0.19, 13.91, 17.22], [-1.34, 4.92, 18.41], [1.92, 11.35, 18.49], [-3.13, 7.56, 19.51], [0.13, 8.71, 19.59], [-1.41, 2.54, 20.78], [-0.48, 5.9, 21.46], [-3.65, 4.92, 21.55], [4.35, 8.71, 22.6], [1.18, 9.69, 22.68], [-4.33, 6.33, 23.36], [0.57, 12.5, 24.55], [-2.6, 3.77, 24.63], [-1.36, 7.48, 25.57], [1.98, 8.68, 25.74], [0.35, 10.06, 26.83], [1.13, 13.23, 27.86], [-2.1, 5.14, 28.09], [-0.53, 0.92, 28.41], [2.7, 9.35, 28.9], [-2.63, 6.43, 30.11], [1.3, 11.48, 31.16], [-0.94, 3.36, 30.3], [0.03, 0.29, 43.31], [-0.81, 12.98, 42.68], [-4.65, 6.03, 42.23], [-4.5, 8.98, 41.35], [6.15, 7.5, 40.86], [-3.44, 6.76, 40.06], [0.84, 12.82, 39.7], [-5.59, 8.27, 38.69], [5.07, 6.8, 38.4], [-4.5, 5.99, 37.42], [-0.25, 12.14, 37.02], [6.21, 7.51, 36.14], [-4.03, 7.91, 35.79], [0.85, 12.74, 34.62], [-2.99, 5.72, 34.55], [5.2, 6.8, 33.68], [-5.08, 7.29, 33.23], [-0.28, 13.12, 31.73], [-1.58, 9.76, 43.31], [-2.42, 7.3, 42.68], [0.17, 7.92, 42.23], [0.32, 10.87, 41.35], [-1.89, 9.4, 40.86], [1.38, 8.66, 40.06], [-0.77, 7.14, 39.7], [-0.76, 10.16, 38.69], [-2.97, 8.7, 38.4], [0.33, 7.87, 37.43], [-1.88, 6.47, 37.08], [-1.89, 9.44, 36.12], [0.76, 9.82, 35.77], [-0.73, 7.13, 34.84], [1.83, 7.62, 34.54], [-2.82, 8.52, 33.58], [-0.24, 9.09, 33.23], [-1.31, 6.61, 32.24], [-3.19, 4.07, 43.31], [2.4, 9.19, 42.68], [-1.44, 2.24, 42.23], [-1.29, 5.19, 41.35], [2.93, 11.29, 40.86], [-0.22, 2.97, 40.06], [4.06, 9.03, 39.7], [-2.37, 4.48, 38.69], [1.86, 10.59, 38.4], [-1.29, 2.22, 37.41], [2.93, 8.35, 37.1], [2.93, 11.35, 36.15], [-0.83, 4.16, 35.76], [4.06, 9.08, 34.92], [0.18, 1.93, 34.47], [1.95, 10.5, 33.51], [-1.91, 3.6, 33.28], [3.67, 8.6, 32.5], [1.64, 5.97, 43.31], [0.8, 3.51, 42.68], [3.39, 4.13, 42.23], [3.54, 7.08, 41.35], [1.33, 5.61, 40.86], [-1.83, 12.45, 40.06], [2.45, 3.35, 39.7], [2.45, 6.37, 38.69], [0.25, 4.91, 38.4], [-2.89, 11.67, 37.42], [1.35, 2.67, 37.0], [1.34, 5.64, 36.14], [4.02, 6.03, 35.84], [2.48, 3.33, 34.59], [-1.37, 11.39, 34.54], [0.35, 4.92, 33.5], [2.98, 5.51, 33.25], [1.68, 2.24, 32.3]], "largest_force_eV_per_A": 0.017}, "notes_on_the_results": {"warnings": ["The joined cell has rearranged, moving an atom of Se in K₂Se₃ by 1.6 Å, and another search could end elsewhere.", "The crystals have begun to react or mix, and the values include that. These atoms have lost at least half of their shortest bonds to their own crystal, and are bonded to the other: 3 Se of K₂Se₃ (from Se to Ge)."]}, "run_times": ["structure search with the learned potential PET-MAD and D3 (152 atoms): 267 s on 16 vCPUs (AMD EPYC).", "r²SCAN+rVV10 potentials and edges of a bulk crystal in our DFT code (10 atoms): 14 s on 16 vCPUs (AMD EPYC).", "HSE06 band edges of a bulk crystal in our DFT code (10 atoms): 18 s on 16 vCPUs (AMD EPYC).", "r²SCAN+rVV10 relaxation of a slab in our DFT code, 3 runs (72 to 152 atoms): 72 to 682 s each on 16 vCPUs (AMD EPYC, Intel Xeon).", "r²SCAN+rVV10 single point of a slab in our DFT code (152 atoms): 410 s on 60 vCPUs (Intel Xeon).", "r²SCAN+rVV10 single point of a slab in our DFT code, 2 runs (72 to 80 atoms): 84 to 156 s each on 16 vCPUs (AMD EPYC)."]}